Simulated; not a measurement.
{"material": "Fm-3m Cu(100) on I4₁/amd TiO₂(112)", "family": "metals on semiconductors and insulators", "design": {"substrate": "TiO2 I4_1/amd", "film": "Cu", "fit": 1}, "method": "One abrupt interface between two stoichiometric slabs in vacuum, at 0 K, with the film strained to the substrate. Indices are on the axes of each space group's standard setting. Each crystal was relaxed beforehand in r²SCAN+rVV10 in VASP. The learned potential PET-MAD ranked its faces and endings, and with D3 chose the arrangement, and but for magnetic metals and some other magnets set the film's thinning and inner displacements and each slab's far face, which DFT holds as they are. r²SCAN+rVV10 in our DFT code (PAW, 480 eV, dipole correction) relaxed up to 6 Å on each side of the interface, and the same atoms of each slab alone, for up to three pairs of endings. The values are those of the pair with the highest work of separation less the cost of its two cuts, which is the potential's less what the bare slabs gain in DFT. Band edges are those of the unstrained bulk crystals in HSE06, plus any spin–orbit shift from r²SCAN in VASP, lined up by the atoms' potentials in each slab's middle, and followed to the interface along any field there.", "check_against_measurements": {"summary": "The barriers were compared with published measurements on 249 pairs, whatever face was measured and with a pair's two barriers related by its measured gap, and were 0.45 eV off for electrons and 0.53 for holes (root mean square), with the largest misses on wide gaps. Their differences between two substrates under one metal beat predicting none, though for electrons only narrowly without the gaps of over 5 eV, but those between two metals on one substrate didn't: they were 0.44 eV off against 0.38, though 70% of those measured at 0.2 eV or more had the right sign. The works were compared with those of 62 pairs, mostly from liquid drops on ceramics or glass and then raised by 28% (the median by which the solid metals' calculated surface energies exceed their liquids' measured surface tensions), and were 0.76 J/m² too high on average, most of all on nitrides, SiC and diamond, and their differences were worse than predicting none (1.04 against 0.54 J/m²). The dipole is unchecked. Where two metals' barriers were calculated to differ by 0.65 eV or more, the measured difference was typically a third of that, so a ranking of metals is the calculation's, and may not hold in real contacts. The 25 electron barriers that were calculated at 0.6 eV or less, with 1.5 eV or more for holes, were 0.5 eV too low on average. About a fifth of the library was added after this comparison: most of its magnets, ordered alloys and semimetals, every crystal of over 24 atoms, and those with Pr, Nd or a noble gas. Eleven electron barriers with those metals, seven of them Cr's, were then 0.77 eV off, or 0.43 without Cr on BN, which was 2.2 eV too low. Three more were stopped unfinished.", "properties": {"electron barrier": {"bar": "missed, with an error in a change of substrate of 0.63 eV, against a bar of 0.40 and 1.31 for predicting no change", "least_change_taken_as_resolved": "0.65 eV"}, "hole barrier": {"bar": "missed, with an error in a change of substrate of 0.80 eV, against a bar of 0.40 and 1.71 for predicting no change", "least_change_taken_as_resolved": "0.8 eV"}}, "failed": {"a barrier's change between two metals on one substrate": "an error of 0.44 eV, against a bar of 0.40 and 0.38 for predicting no change", "work of separation": "an error in a change of 1.04 J/m², against a bar of 0.45 and 0.54 for predicting no change"}}, "warnings": ["Nothing tests how far the two crystals would react in time, or whether this interface could be grown. Other faces, endings or oxygen contents can give very different values."], "caution": "Some of these results are doubtful; see the notes after them.", "substrate": {"formula": "TiO2", "space_group": "I4_1/amd", "lattice_lengths_A": [3.785, 3.785, 9.516], "face": "(112)", "cells_in_the_ending": 1, "outer_planes_before_relaxing": "O₂, Ti₂ at 1.0 Å, O₂ at 1.9 Å, O₂ at 2.3 Å", "on_the_relaxed_bare_face": "each element's outermost atom lies at a depth of 0.0 Å for O and 1.0 Å for Ti", "hse06_gap_eV": 3.59, "r2scan_rvv10_gap_without_spin_orbit_coupling_eV": 2.48, "spin_orbit_coupling_included": false, "bare_ionisation_energy_eV": 8.77, "bare_electron_affinity_eV": 5.18}, "film": {"formula": "Cu", "space_group": "Fm-3m", "lattice_lengths_A": [3.569, 3.569, 3.569], "face": "(100)", "cells_in_the_ending": 1, "outer_planes_before_relaxing": "Cu, Cu at 1.8 Å", "note": "The lattice lengths are the unstrained crystal's, and the bare levels the strained film's.", "bare_work_function_eV": 4.56}, "fit": "9 cells of Cu(100) on 2 of TiO₂(112), with [01-1] along [3-1-1], in 58.5 Å² and 159 atoms; the film is strained by +2.0% and +0.0% in the plane and −1.3% along its normal", "values": {"electron_barrier_eV": 0.22, "hole_barrier_eV": 3.37, "work_of_separation_J_per_m2": 0.83, "shortest_distance_across_A": 1.94, "interface_dipole_eV": -0.84}, "standard_errors": {"electron_barrier_eV": 0.2, "hole_barrier_eV": 0.2, "interface_dipole_eV": 0.2}, "definitions": {"electron_barrier_eV": "The substrate's conduction edge less the Fermi level.", "hole_barrier_eV": "The Fermi level less the substrate's valence edge.", "work_of_separation_J_per_m2": "The energy to part the interface into two relaxed slabs, with the film still strained.", "shortest_distance_across_A": "The shortest distance between an atom of the substrate and one of the film.", "interface_dipole_eV": "How far joining raises the film's levels against the substrate's, from where a common vacuum level puts them.", "standard_errors": "Rough allowances for tied endings, a field in a slab, charge in r²SCAN's bands or a semimetal's gap on the k-mesh. They aren't statistical, and leave out the method's own error."}, "search": ["the learned potential PET-MAD, with D3's dispersion, relaxed 32 placings, and has a work of separation of 1.04 J/m² for this one", "TiO₂ ends, before relaxing and in one cell of its face, in O₂, Ti₂ at 1.0 Å, O₂ at 1.9 Å, O₂ at 2.3 Å"], "other_endings": [], "bonding": "shortest distance across 1.94 Å (Cu–O, the film's atom first); contacts within 1.17 times their covalent radii and 0.7 Å of both atoms' shortest: Cu–O 10.3 per nm² at 1.94–2.23 Å, Cu–Ti 3.4 per nm² at 3.25–3.35 Å", "structure": {"cell_A": [[5.353, 5.459, 0.0], [-5.353, 5.459, 0.0], [0.0, 0.0, 44.8]], "symbols": "O O Ti Ti O O O O Ti Ti O O O O Ti Ti O O O O Ti Ti O O O O Ti Ti O O O O Ti Ti O O O O Ti Ti O O O O Ti Ti O O O O Ti Ti O O O O Ti Ti O O O O Ti Ti O O O O Ti Ti O O O O Ti Ti O O O O Ti Ti O O O O Ti Ti O O O O Ti Ti O O Cu Cu Cu Cu Cu Cu Cu Cu Cu Cu Cu Cu Cu Cu Cu Cu Cu Cu Cu Cu Cu Cu Cu Cu Cu Cu Cu Cu Cu Cu Cu Cu Cu Cu Cu Cu Cu Cu Cu Cu Cu Cu Cu Cu Cu Cu Cu Cu Cu Cu Cu Cu Cu Cu Cu Cu Cu Cu Cu Cu Cu Cu Cu", "substrate_atoms": 96, "positions_from_the_learned_potential_A": [[4.09, 4.95, 7.27], [-0.08, 7.68, 7.27], [-1.13, 6.46, 8.25], [-0.22, 9.19, 8.25], [0.07, 0.15, 9.25], [-1.41, 8.34, 9.25], [1.33, 3.52, 9.51], [-2.67, 6.24, 9.51], [1.42, 5.18, 10.53], [-2.76, 7.91, 10.54], [2.69, 4.19, 11.5], [1.33, 1.46, 11.5], [-1.36, 7.58, 11.89], [0.02, 10.31, 11.88], [-1.34, 9.29, 12.85], [-0.0, 6.56, 12.85], [0.0, 8.29, 13.82], [-1.34, 5.56, 13.82], [-4.01, 6.25, 14.21], [2.68, 3.52, 14.21], [1.34, 2.52, 15.18], [2.68, 5.25, 15.18], [-2.68, 6.98, 16.15], [1.34, 4.25, 16.15], [4.01, 4.94, 16.54], [0.0, 7.67, 16.54], [-1.34, 6.67, 17.51], [0.0, 9.4, 17.51], [0.0, 5.67, 18.49], [-1.34, 8.4, 18.49], [1.34, 3.62, 18.87], [-2.68, 6.35, 18.87], [1.34, 5.35, 19.85], [-2.68, 8.08, 19.85], [2.73, 4.35, 20.81], [1.31, 1.62, 20.84], [-1.36, 7.7, 21.24], [0.03, 10.43, 21.24], [-1.28, 9.46, 22.14], [-0.06, 6.73, 22.16], [-0.06, 8.37, 23.26], [-1.29, 5.64, 23.25], [-4.04, 6.34, 23.49], [2.63, 3.66, 23.4], [1.48, 2.74, 24.41], [2.57, 5.48, 24.43], [-2.6, 7.11, 25.35], [1.45, 4.29, 25.51], [-1.26, 4.95, 7.27], [-0.08, 2.22, 7.27], [4.23, 6.46, 8.25], [-0.22, 3.73, 8.25], [0.07, 5.61, 9.25], [-1.41, 2.88, 9.25], [1.33, 8.97, 9.51], [2.68, 6.24, 9.51], [-3.93, 5.18, 10.53], [2.59, 7.91, 10.54], [-2.67, 4.19, 11.5], [1.33, 6.92, 11.5], [-1.36, 2.12, 11.89], [0.02, 4.85, 11.88], [-1.34, 3.83, 12.85], [-0.0, 1.1, 12.85], [-0.0, 2.83, 13.82], [4.01, 5.56, 13.82], [1.34, 6.25, 14.21], [-2.68, 3.52, 14.21], [1.34, 7.98, 15.18], [-2.68, 5.25, 15.18], [2.68, 6.98, 16.15], [-4.01, 4.25, 16.15], [-1.34, 4.94, 16.54], [-0.0, 2.21, 16.54], [4.01, 6.67, 17.51], [0.0, 3.94, 17.51], [-0.0, 0.21, 18.49], [-1.34, 2.94, 18.49], [1.34, 9.08, 18.87], [2.68, 6.35, 18.87], [-4.01, 5.35, 19.85], [2.68, 8.08, 19.85], [-2.63, 4.35, 20.82], [1.31, 7.07, 20.85], [-1.37, 2.24, 21.24], [0.03, 4.97, 21.25], [-1.28, 4.0, 22.15], [-0.05, 1.28, 22.16], [-0.07, 2.91, 23.26], [4.07, 5.64, 23.24], [1.31, 6.34, 23.51], [-2.71, 3.65, 23.44], [1.49, 8.19, 24.41], [-2.8, 5.48, 24.45], [2.79, 7.09, 25.36], [-3.98, 4.29, 25.47], [-1.4, 5.09, 37.53], [0.38, 5.09, 35.84], [-1.4, 5.1, 34.08], [0.38, 5.09, 32.35], [-1.41, 5.09, 30.63], [0.4, 5.09, 28.93], [-1.37, 5.12, 27.25], [0.38, 6.91, 37.53], [2.17, 6.91, 35.84], [0.38, 6.92, 34.08], [2.17, 6.91, 32.35], [0.39, 6.92, 30.63], [2.21, 6.92, 28.87], [0.37, 6.92, 27.26], [-3.19, 3.27, 37.53], [-1.4, 3.27, 35.84], [-3.19, 3.28, 34.08], [-1.4, 3.27, 32.35], [-3.18, 3.28, 30.62], [-1.4, 3.26, 28.86], [-3.17, 3.32, 27.17], [0.38, 3.27, 37.53], [2.17, 3.27, 35.84], [0.38, 3.28, 34.08], [2.17, 3.27, 32.35], [0.37, 3.26, 30.63], [2.16, 3.25, 28.91], [0.35, 3.31, 27.12], [2.17, 5.09, 37.53], [3.95, 5.09, 35.84], [2.17, 5.1, 34.08], [3.95, 5.09, 32.35], [2.19, 5.1, 30.62], [3.98, 5.11, 28.84], [2.2, 5.06, 27.22], [-1.4, 1.45, 37.53], [0.38, 1.45, 35.84], [-1.4, 1.46, 34.08], [0.38, 1.46, 32.35], [-1.39, 1.45, 30.63], [0.34, 1.45, 28.8], [-1.39, 1.47, 27.0], [-3.19, 6.91, 37.53], [-1.4, 6.91, 35.84], [-3.19, 6.92, 34.08], [-1.4, 6.91, 32.35], [-3.21, 6.91, 30.62], [-1.42, 6.92, 28.93], [-3.22, 6.91, 27.18], [-1.4, 8.73, 37.53], [0.38, 8.73, 35.84], [-1.4, 8.74, 34.08], [0.38, 8.73, 32.35], [-1.4, 8.74, 30.63], [0.39, 8.76, 28.89], [-1.37, 8.7, 27.19], [-4.97, 5.09, 37.53], [-3.19, 5.09, 35.84], [-4.97, 5.1, 34.08], [-3.18, 5.09, 32.35], [-4.98, 5.1, 30.62], [-3.22, 5.11, 28.89], [0.3, 10.55, 27.03]], "relaxed_positions_A": [[4.09, 4.95, 7.27], [-0.08, 7.68, 7.27], [-1.13, 6.46, 8.25], [-0.22, 9.19, 8.25], [0.07, 0.15, 9.25], [-1.41, 8.34, 9.25], [1.33, 3.52, 9.51], [-2.67, 6.24, 9.51], [1.42, 5.18, 10.53], [-2.76, 7.91, 10.54], [2.69, 4.19, 11.5], [1.33, 1.46, 11.5], [-1.36, 7.58, 11.89], [0.02, 10.31, 11.88], [-1.34, 9.29, 12.85], [0.0, 6.56, 12.85], [0.0, 8.29, 13.82], [-1.34, 5.56, 13.82], [-4.01, 6.25, 14.21], [2.68, 3.52, 14.21], [1.34, 2.52, 15.18], [2.68, 5.25, 15.18], [-2.68, 6.98, 16.15], [1.34, 4.25, 16.15], [4.01, 4.94, 16.54], [0.0, 7.67, 16.54], [-1.34, 6.67, 17.51], [0.0, 9.4, 17.51], [0.0, 5.67, 18.49], [-1.34, 8.4, 18.49], [1.34, 3.62, 18.87], [-2.68, 6.35, 18.87], [1.34, 5.35, 19.85], [-2.68, 8.08, 19.85], [2.72, 4.35, 20.81], [1.32, 1.62, 20.84], [-1.35, 7.71, 21.22], [0.03, 10.45, 21.22], [-1.29, 9.46, 22.14], [-0.04, 6.74, 22.16], [-0.05, 8.39, 23.25], [-1.3, 5.66, 23.24], [-4.03, 6.35, 23.48], [2.64, 3.64, 23.41], [1.47, 2.75, 24.42], [2.59, 5.48, 24.41], [-2.67, 7.08, 25.39], [1.48, 4.28, 25.52], [-1.26, 4.95, 7.27], [-0.08, 2.22, 7.27], [4.23, 6.46, 8.25], [-0.22, 3.73, 8.25], [0.07, 5.61, 9.25], [-1.41, 2.88, 9.25], [1.33, 8.97, 9.51], [2.68, 6.24, 9.51], [-3.93, 5.18, 10.53], [2.59, 7.91, 10.54], [-2.67, 4.19, 11.5], [1.33, 6.92, 11.5], [-1.36, 2.12, 11.89], [0.02, 4.85, 11.88], [-1.34, 3.83, 12.85], [0.0, 1.1, 12.85], [0.0, 2.83, 13.82], [4.01, 5.56, 13.82], [1.34, 6.25, 14.21], [-2.68, 3.52, 14.21], [1.34, 7.98, 15.18], [-2.68, 5.25, 15.18], [2.68, 6.98, 16.15], [-4.01, 4.25, 16.15], [-1.34, 4.94, 16.54], [0.0, 2.21, 16.54], [4.01, 6.67, 17.51], [0.0, 3.94, 17.51], [0.0, 0.21, 18.49], [-1.34, 2.94, 18.49], [1.34, 9.08, 18.87], [2.68, 6.35, 18.87], [-4.01, 5.35, 19.85], [2.68, 8.08, 19.85], [-2.64, 4.35, 20.82], [1.32, 7.07, 20.85], [-1.35, 2.26, 21.22], [0.03, 4.99, 21.23], [-1.3, 4.01, 22.15], [-0.04, 1.29, 22.15], [-0.06, 2.93, 23.25], [4.07, 5.65, 23.23], [1.31, 6.34, 23.51], [-2.71, 3.64, 23.44], [1.48, 8.19, 24.43], [-2.79, 5.48, 24.42], [2.78, 7.07, 25.36], [-3.93, 4.29, 25.5], [-1.41, 5.11, 37.65], [0.37, 5.11, 35.96], [-1.41, 5.11, 34.2], [0.37, 5.11, 32.47], [-1.41, 5.1, 30.71], [0.4, 5.1, 28.99], [-1.37, 5.14, 27.33], [0.37, 6.93, 37.65], [2.16, 6.93, 35.96], [0.37, 6.93, 34.2], [2.16, 6.93, 32.47], [0.39, 6.93, 30.72], [2.19, 6.93, 28.94], [0.37, 6.93, 27.32], [-3.2, 3.29, 37.65], [-1.41, 3.29, 35.96], [-3.2, 3.29, 34.2], [-1.41, 3.29, 32.47], [-3.18, 3.29, 30.7], [-1.41, 3.28, 28.92], [-3.18, 3.35, 27.23], [0.37, 3.29, 37.65], [2.16, 3.29, 35.96], [0.37, 3.29, 34.2], [2.16, 3.29, 32.47], [0.36, 3.27, 30.7], [2.14, 3.27, 28.97], [0.32, 3.32, 27.17], [2.16, 5.11, 37.65], [3.94, 5.11, 35.96], [2.16, 5.11, 34.2], [3.94, 5.11, 32.47], [2.18, 5.11, 30.7], [3.96, 5.12, 28.9], [2.19, 5.05, 27.26], [-1.41, 1.47, 37.65], [0.37, 1.47, 35.96], [-1.41, 1.47, 34.2], [0.37, 1.47, 32.47], [-1.4, 1.47, 30.71], [0.33, 1.47, 28.86], [-1.43, 1.48, 27.05], [-3.2, 6.93, 37.65], [-1.41, 6.93, 35.96], [-3.2, 6.93, 34.2], [-1.41, 6.93, 32.47], [-3.23, 6.93, 30.71], [-1.42, 6.93, 29.01], [-3.21, 6.93, 27.25], [-1.41, 8.75, 37.65], [0.37, 8.75, 35.96], [-1.41, 8.75, 34.2], [0.37, 8.75, 32.47], [-1.4, 8.76, 30.71], [0.4, 8.77, 28.97], [-1.36, 8.7, 27.28], [-4.98, 5.11, 37.65], [-3.2, 5.11, 35.96], [-4.98, 5.11, 34.2], [-3.19, 5.11, 32.47], [-5.0, 5.12, 30.71], [-3.23, 5.13, 28.97], [0.3, 10.56, 27.1]], "largest_force_eV_per_A": 0.016}, "notes_on_the_results": {"known_limit": "Against measurements of liquid metals on crystals with a gap, this method's works of separation did worse than predicting no change. They are those of ideal, clean faces, and can be many times the measured ones, above all on diamond, SiC and nitrides. Our DFT code often warns that a k-mesh, which is shifted off Γ, lacks the crystal's symmetry. For 107 bulk crystals with that warning, the HSE06 gaps were within 0.1 eV of VASP's. Its effect on the slabs is untested. ", "warnings": ["The Fermi level has reached r²SCAN's own conduction band, whose carriers hold it back, so the barriers are less sure. The edges are read just behind the relaxed atoms."]}, "run_times": ["structure search with the learned potential PET-MAD and D3 (159 atoms): 173 s on 16 vCPUs (Intel Xeon).", "r²SCAN+rVV10 potentials and edges of a bulk crystal in our DFT code (6 atoms): 7 s on 16 vCPUs (Intel Xeon).", "HSE06 band edges of a bulk crystal in our DFT code (6 atoms): 8 s on 16 vCPUs (AMD EPYC).", "r²SCAN+rVV10 relaxation of a slab in our DFT code, 3 runs (63 to 159 atoms): 65 to 422 s each on 16 vCPUs (AMD EPYC).", "r²SCAN+rVV10 single point of a slab in our DFT code, 3 runs (63 to 159 atoms): 54 to 400 s each on 16 vCPUs (AMD EPYC)."]}